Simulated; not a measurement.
{"subject": "The ideal tensile strength of the Σ9 (221)[1-10] symmetric tilt boundary of Cu (fcc), with Bi in place of Cu", "series": ["Tensile strength of the Σ9 (221)[1-10] symmetric tilt boundary of Cu (fcc) with guests, at 2.6 atoms per nm²", "Tensile strength of grain boundaries of Cu (fcc) with Bi"], "method": "Plane-wave PAW DFT in VASP 6.6.1 (our patched build, which its runs name), at 0 K, without vibrations or spin–orbit coupling. A periodic bicrystal is stretched along its boundaries' normal, with its width held at the bulk's and no shear strain, and its atoms are relaxed at each step. The strength is the highest normal stress on that path. r²SCAN, PBEsol and RPBE each have a path of their own, on their own lattice and with their own random shaking. The cell is too small for a crack or a dislocation to start locally, so this is an ideal strength, far above a real one. The cell has 80 sites, is 5.1 Å across at its narrowest, and has two equivalent boundaries about 12 Å apart. Their starting form was proposed by a search on potentials, relaxed by DFT in our DFT code, and scaled to VASP's lattice. Strains count from that clean cell's height. Each boundary has one Bi atom for every 0.39 nm², started at the site that was lowest for it in a wider cell, though another may be lower at this coverage. Whether so much would gather there isn't tested. A large guest's path starts compressed, and that of a small one on a site may start stretched. The clean boundary is pulled in the same cell, which may be wider than its smallest repeat, and so weaker. The steps are of 3% strain, until the stress has fallen by a fifth, or for three steps after its highest. A bicrystal goes on past such a fall while it has slid more than it has opened, and for up to six steps after its highest while its stress is rising again. Two more, of 1.5% and 0.75%, then start from the highest point so far, and from any earlier peak that it fell a fifth from. Each step's start is shaken by 0.02 Å, and relaxed without symmetry, by an optimiser of ours, to 0.008 eV/Å, or until its stress is 30% under the highest. So a stress that is marked as not fully relaxed shows only where we stopped, and might have fallen to nothing. No test for saddles follows, and the highest point usually lies slightly past an instability. The datasets are Bi_d and Cu, the cutoff is 450 eV, and the Gaussian smearing is 0.15 eV. The bicrystal's mesh is 6×4×1. Stresses are corrected for the basis's own (Pulay) stress, which was found from the bulk's energies, and is +0.9 GPa in r²SCAN. The k-points that are listed for the lattice's runs are counted before the crystal's symmetry reduced them. The paths have no spin.", "known_errors": "In our tests, other shaking and a finer k-mesh changed 15 strengths of six boundaries by a median 2%, but one by over 10% (Cu with Bi), and moved Cu's stresses before the peak by up to 9% of its strength, and Al's by about 5%. Merely rerunning an Ir boundary that rearranges changed its strength by up to 12%. Doubling the cell's narrow side lowered the strength of Mo's Σ5 (310) by 11%, and made the Σ3 (111) of Mo and W give way sooner too, but didn't change that of NiAl's Σ5 (310). A second code, our DFT code, with the unstretched cell's height and shear relaxed, gave seven r²SCAN strengths from 5% lower to 0.5% higher. ", "lab_check": "This sort passed its lab check, of the sign of a guest's effect in metals, but with no margin. By the median of two or three boundaries, r²SCAN had the right sign for 36 of 37 pairs of guest and metal that mechanical tests find embrittled, and for 4 of 6 that they find strengthened. Three of those six changes are within 2% of zero, and it wrongly has Th weaken Ir by about 30%. Two more pairs had too few values. Most of the measurements are loose, and the strengths' sizes are unchecked.", "doubts": ["Some of these results are doubtful; see the notes after them."], "the_clean_boundary": {"strain_percent_and_stress_GPa": {"r²SCAN": [[0.0, -0.2], [3.0, 5.7], [6.0, 10.1], [9.0, 13.5], [10.5, 14.8], [11.25, 15.4], [12.0, 12.2], [15.0, 13.1], [18.0, 12.0, "not fully relaxed"]], "PBEsol": [[0.0, 0.0], [3.0, 6.1], [6.0, 10.5], [9.0, 14.0], [12.0, 16.6], [12.75, 12.5], [13.5, 12.8], [15.0, 13.8], [18.0, 12.2], [21.0, 11.0, "not fully relaxed"]], "RPBE": [[0.0, -0.2], [3.0, 4.2], [6.0, 7.5], [9.0, 10.1], [12.0, 11.9], [12.75, 8.9], [13.5, 9.0], [15.0, 9.7], [18.0, 8.2, "not fully relaxed"], [21.0, 8.1, "not fully relaxed"]]}, "strength_GPa": {"r²SCAN": 15.4, "PBEsol": 16.6, "RPBE": 11.9}, "r²SCAN_at_the_highest_stress": {"mean_sideways_stress_GPa": 8.6, "shear_stress_on_the_plane_GPa": 0.0}, "r²SCAN_structures": {"most_stretched_bond": {"atoms": "Cu–Cu", "length_A": {"at_0_percent": 2.45, "at_the_highest_stress": 2.84}, "its_nearer_atom_from_a_boundary_A": 0.5}, "roomiest_hole": {"at_0_percent": {"radius_to_the_nearest_nucleus_A": 1.9, "that_atom's_first_distance_from_a_boundary_A": 1}, "at_the_highest_stress": {"radius_to_the_nearest_nucleus_A": 2.2, "that_atom's_first_distance_from_a_boundary_A": 1}, "at_18_percent_not_fully_relaxed": {"radius_to_the_nearest_nucleus_A": 2.8, "that_atom's_first_distance_from_a_boundary_A": 1}}, "largest_sideways_slip_between_neighbours_A": {"at_the_highest_stress": 0.1, "at_18_percent_not_fully_relaxed": 1.9}}}, "the_boundary_with_Bi": {"strain_percent_and_stress_GPa": {"r²SCAN": [[0.0, -5.8], [3.0, -1.4, "not fully relaxed"], [6.0, 3.7], [9.0, 7.7], [12.0, 9.9], [13.5, 10.0], [14.25, 10.0], [15.0, 6.8, "not fully relaxed"], [18.0, 7.0, "not fully relaxed"], [21.0, 4.6, "not fully relaxed"]], "PBEsol": [[0.0, -5.7], [3.0, -0.8], [6.0, 3.8], [9.0, 8.0], [12.0, 9.9], [15.0, 13.0], [18.0, 15.2], [18.75, 10.4, "not fully relaxed"], [19.5, 10.5, "not fully relaxed"], [21.0, 9.9, "not fully relaxed"]], "RPBE": [[0.0, -4.6], [3.0, -1.1], [6.0, 2.5], [9.0, 5.7], [12.0, 8.1], [13.5, 8.3], [14.25, 6.4], [15.0, 6.5]]}, "strength_GPa": {"r²SCAN": 10.0, "PBEsol": 15.2, "RPBE": 8.3}, "r²SCAN_at_the_highest_stress": {"mean_sideways_stress_GPa": 5.7, "shear_stress_on_the_plane_GPa": 0.1}, "r²SCAN_structures": {"most_stretched_bond": {"atoms": "Cu–Cu", "length_A": {"at_0_percent": 2.57, "at_the_highest_stress": 4.6}, "its_nearer_atom_from_a_boundary_A": 0.6}, "roomiest_hole": {"at_0_percent": {"radius_to_the_nearest_nucleus_A": 2.0, "that_atom's_first_distance_from_a_boundary_A": 1}, "at_the_highest_stress": {"radius_to_the_nearest_nucleus_A": 2.5, "that_atom's_first_distance_from_a_boundary_A": 1}, "at_21_percent_not_fully_relaxed": {"radius_to_the_nearest_nucleus_A": 3.7, "that_atom's_first_distance_from_a_boundary_A": 1}}, "largest_sideways_slip_between_neighbours_A": {"at_the_highest_stress": 2.2, "at_21_percent_not_fully_relaxed": 4.1}}}, "result": {"strength_GPa": {"r²SCAN": 10.0, "PBEsol": 15.2, "RPBE": 8.3}, "change_from_the_clean_boundary_percent": {"r²SCAN": -34.6, "PBEsol": -8.6, "RPBE": -30.1}, "agreement": "The methods span 45% of the highest strength. In r²SCAN and RPBE it's weaker than the clean boundary. In PBEsol it's within 10% of the clean boundary, which is too close to tell. In r²SCAN, PBEsol and RPBE a boundary rearranged before its highest stress, so that comparison is less sure."}, "structure": {"about": "The bicrystal at its highest stress, relaxed in r²SCAN, in Cartesian Å. Its boundaries began near 0.5 and 0.0 of its height.", "cell": [[5.067, 0.0, 0.0], [2.533, 7.6, 0.0], [0.0, 0.0, 27.688]], "atoms": ["Cu 4.44 -0.61 0.47", "Cu 4.45 5.13 2.09", "Cu 5.70 7.27 2.71", "Cu 4.43 1.80 3.33", "Cu 5.70 3.91 3.98", "Cu 4.44 6.02 4.59", "Cu 0.64 0.55 5.19", "Cu 4.44 2.68 5.82", "Cu 5.70 4.79 6.48", "Cu 4.44 6.90 7.08", "Cu 0.63 1.43 7.68", "Cu 4.43 3.55 8.33", "Cu 5.70 5.65 9.00", "Cu 4.43 7.80 9.54", "Cu 0.63 2.34 10.15", "Cu 4.43 4.42 10.95", "Cu 5.71 6.56 11.43", "Cu 0.63 4.85 13.25", "Cu 5.72 6.70 14.99", "Cu 6.97 4.55 15.52", "Cu 5.71 2.48 16.27", "Cu 1.91 0.35 16.84", "Cu 5.71 5.83 17.44", "Cu 1.91 3.72 18.07", "Cu 5.71 1.58 18.72", "Cu 6.98 7.06 19.34", "Cu 5.71 4.93 19.93", "Cu 1.91 2.81 20.58", "Cu 5.71 0.72 21.24", "Cu 6.97 6.17 21.81", "Cu 5.71 4.04 22.44", "Cu 1.91 1.97 23.16", "Cu 5.71 -0.20 23.66", "Cu 6.98 5.24 24.28", "Cu 5.71 3.21 25.11", "Cu 1.90 1.02 25.58", "Cu 5.71 6.48 26.07", "Cu 6.99 4.52 27.08", "Cu 1.91 -0.60 0.47", "Cu 3.18 3.12 1.41", "Cu 1.90 5.13 2.10", "Cu 3.17 7.27 2.71", "Cu 1.91 1.80 3.33", "Cu 3.17 3.90 3.94", "Cu 1.90 6.02 4.59", "Cu 3.17 0.55 5.20", "Cu 1.90 2.67 5.83", "Cu 3.17 4.79 6.47", "Cu 1.90 6.90 7.10", "Cu 3.17 1.43 7.68", "Cu 1.90 3.56 8.34", "Cu 3.17 5.65 9.00", "Cu 1.90 7.80 9.55", "Cu 3.17 2.34 10.15", "Cu 1.90 4.39 10.97", "Cu 3.16 6.56 11.44", "Cu 1.90 1.09 11.92", "Cu 3.17 4.84 13.25", "Cu 3.17 6.71 14.98", "Cu 4.44 4.57 15.52", "Cu 3.18 2.48 16.27", "Cu 4.44 0.36 16.83", "Cu 3.18 5.83 17.43", "Cu 4.44 3.72 18.08", "Cu 3.18 1.58 18.72", "Cu 4.44 7.06 19.35", "Cu 3.18 4.94 19.94", "Cu 4.44 2.81 20.58", "Cu 3.18 0.72 21.24", "Cu 4.44 6.17 21.81", "Cu 3.17 4.04 22.42", "Cu 4.44 1.97 23.16", "Cu 3.17 -0.19 23.69", "Cu 4.44 5.24 24.28", "Cu 3.17 3.20 25.09", "Cu 4.44 1.02 25.57", "Cu 3.17 6.48 26.07", "Cu 4.42 4.52 27.08", "Bi 4.43 1.04 13.08", "Bi 0.65 2.16 0.48"]}, "notes_on_the_results": {"doubts": ["In r²SCAN, the boundary with Bi has a step that didn't converge, so its highest stress is less sure.", "In r²SCAN, PBEsol and RPBE, the boundary with Bi gave way in part before its highest stress, so that is a rearranged structure's, and may depend much on the steps and the shaking."]}, "run_times": ["r²SCAN stresses of the perfect crystal, for its lattice, in VASP (1 atoms): 138 s on 16 vCPUs (AMD EPYC).", "PBEsol stresses of the perfect crystal, for its lattice, in VASP (1 atoms): 50 s on 16 vCPUs (AMD EPYC).", "RPBE stresses of the perfect crystal, for its lattice, in VASP (1 atoms): 86 s on 16 vCPUs (AMD EPYC).", "r²SCAN relaxation in VASP, 19 runs (80 atoms): 4,489 to 29,564 s each on 32 vCPUs (AMD EPYC, Intel Xeon).", "PBEsol relaxation in VASP, 20 runs (80 atoms): 1,415 to 22,557 s each on 32 vCPUs (AMD EPYC, Intel Xeon).", "RPBE relaxation in VASP, 18 runs (80 atoms): 1,489 to 20,824 s each on 32 vCPUs (AMD EPYC, Intel Xeon)."]}